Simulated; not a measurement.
{"series": "Wet etching by HF₂⁻ with NH₄⁺, with 3 further water molecules: Si(NH₂)₃ bound to N", "what_changes": "the group that leaves", "about": "These values are gathered from the members' own records, and the series may have further members that aren't given here. A pair of members is compared in the methods that have both. The methods disagree on it if two put it in opposite orders, each by more than any stated margin, and it's otherwise too close to tell if one is within that margin. Signs are counted likewise. A percentage is null where the mean size is within the margin. Agreement between methods doesn't show that they're right.", "quantities": [{"quantity": "the free-energy barrier at 25 °C, in kJ/mol, as the largest rise from the separate reactants, their complex or an intermediate", "methods_and_checks": ["Each cluster is a free molecule, whose name gives the bond that breaks after a dash, or as atoms 1 and 2 of its SMILES, and one step's rate isn't a film's etch rate. The functionals' values are def2-TZVPD single points by PySCF 2.15.1, in SMD water unless another continuum is named, on B3LYP-D4's structures, which a learned potential proposed, and with B3LYP-D4's vibrations. Any CCSD(T) is Psi4 1.11's DLPNO, with MP2's correction to the basis limit and ωB97M-V's solvation. The separate reactants are the cluster alone, and the etchant with its waters, each at 1 mol/L but for water, which is pure. Every method's barrier is along the path whose top is the lowest found by ωB97M-V, though it may start from a minimum beside that path, and every method's highest free energy is on that same path, which needn't be the lowest by the other methods. These calculations missed their check against measurements. ωB97M-V's barriers are 13 kJ/mol (17%) off on average for molecules in water, and order 49 of 53 clearly different pairs rightly, but its differences are about as far off as the measured ones are large. Against films' etch rates it's 27 kJ/mol (30%) off for Si, Ge and their compounds, and 44 (54%) too low for metals' oxides. It orders only 24 of 35 clear pairs of films rightly, and wrongly makes nitride faster than silica in dilute HF, and Ge slower than Si in H₂O₂.", "The etchant's parts start together, and the cost of bringing them together from a dilute bath is left out."]}, {"quantity": "the path's highest free energy above the separate reactants at 25 °C, in kJ/mol", "methods_and_checks": ["Each cluster is a free molecule, whose name gives the bond that breaks after a dash, or as atoms 1 and 2 of its SMILES, and one step's rate isn't a film's etch rate. The functionals' values are def2-TZVPD single points by PySCF 2.15.1, in SMD water unless another continuum is named, on B3LYP-D4's structures, which a learned potential proposed, and with B3LYP-D4's vibrations. Any CCSD(T) is Psi4 1.11's DLPNO, with MP2's correction to the basis limit and ωB97M-V's solvation. The separate reactants are the cluster alone, and the etchant with its waters, each at 1 mol/L but for water, which is pure. Every method's barrier is along the path whose top is the lowest found by ωB97M-V, though it may start from a minimum beside that path, and every method's highest free energy is on that same path, which needn't be the lowest by the other methods. These calculations missed their check against measurements. ωB97M-V's barriers are 13 kJ/mol (17%) off on average for molecules in water, and order 49 of 53 clearly different pairs rightly, but its differences are about as far off as the measured ones are large. Against films' etch rates it's 27 kJ/mol (30%) off for Si, Ge and their compounds, and 44 (54%) too low for metals' oxides. It orders only 24 of 35 clear pairs of films rightly, and wrongly makes nitride faster than silica in dilute HF, and Ge slower than Si in H₂O₂.", "The etchant's parts start together, and the cost of bringing them together from a dilute bath is left out."], "members": [{"member": "Si(NH₂)₃–NH₂", "ωB97M-V": 26.2, "PBE0-D3(BJ)": 24.6, "r²SCAN-D4": 17.4, "LC-ωPBE-D3(BJ)": 22.4, "ωB97M-V in C-PCM": 45.3}, {"member": "Si(NH₂)₃–NHSiH₃", "ωB97M-V": 16.3, "PBE0-D3(BJ)": 20.9, "r²SCAN-D4": 10.3, "LC-ωPBE-D3(BJ)": 16.5, "ωB97M-V in C-PCM": 36.0}, {"member": "Si(NH₂)₃–N(SiH₃)₂", "ωB97M-V": 31.2, "PBE0-D3(BJ)": 29.5, "r²SCAN-D4": 23.9, "LC-ωPBE-D3(BJ)": 37.4, "ωB97M-V in C-PCM": 47.0}], "agreement": {"margin": 4.0, "all methods": {"on_each_member's_sign": {"agree": 3, "disagree": 0}, "on_each_pair's_order": {"agree": 1, "disagree": 0, "too_close_to_tell": 2}}, "PBE0-D3(BJ) against ωB97M-V": {"on_each_member's_sign": {"agree": 3, "disagree": 0}, "on_each_pair's_order": {"agree": 2, "disagree": 0, "too_close_to_tell": 1}, "mean_difference": 0.433, "mean_absolute_difference_as_percent_of_the_mean_size": 10.7, "mean_absolute_difference_in_changes_between_members_as_percent_of_their_mean_size": 42.3}, "r²SCAN-D4 against ωB97M-V": {"on_each_member's_sign": {"agree": 3, "disagree": 0}, "on_each_pair's_order": {"agree": 3, "disagree": 0}, "mean_difference": -7.37, "mean_absolute_difference_as_percent_of_the_mean_size": 30.0, "mean_absolute_difference_in_changes_between_members_as_percent_of_their_mean_size": 18.8}, "LC-ωPBE-D3(BJ) against ωB97M-V": {"on_each_member's_sign": {"agree": 3, "disagree": 0}, "on_each_pair's_order": {"agree": 3, "disagree": 0}, "mean_difference": 0.867, "mean_absolute_difference_as_percent_of_the_mean_size": 13.8, "mean_absolute_difference_in_changes_between_members_as_percent_of_their_mean_size": 67.1}, "ωB97M-V in C-PCM against ωB97M-V": {"on_each_member's_sign": {"agree": 3, "disagree": 0}, "on_each_pair's_order": {"agree": 2, "disagree": 0, "too_close_to_tell": 1}, "mean_difference": 18.2, "mean_absolute_difference_as_percent_of_the_mean_size": 74.1, "mean_absolute_difference_in_changes_between_members_as_percent_of_their_mean_size": 26.2}}}]}